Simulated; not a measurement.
{"series": "OH replaced by X (3.1 per nm², or 4/3 for each (1×1) cell of the unreconstructed face), on hydroxylated monoclinic HfO₂(-111), with 2.3 terminal OH and 2.3 bridging OH per nm²", "what_changes": "the halogen X", "about": "These values are gathered from the members' own records, and the series may have further members that aren't given here. A pair of members is compared in the methods that have both. The methods disagree on it if two put it in opposite orders, each by more than any stated margin, and it's otherwise too close to tell if one is within that margin. Signs are counted likewise. A percentage is null where the mean size is within the margin. Agreement between methods doesn't show that they're right.", "quantities": [{"quantity": "the mean energy of OH(surface) + HX(g) → X(surface) + H₂O(g), in eV", "methods_and_checks": ["r²SCAN+rVV10, on the lowest structures that a search on learned potentials and DFT's relaxations found. A mean or a change counts from the starting surface. RPBE, rev-vdW-DF2 and HSE06 are single points on the r²SCAN+rVV10 structures and lattice, and of those only rev-vdW-DF2 has dispersion. The cell keeps the untreated lattice, so a modified layer can be strained. Energies have no zero-point, thermal or spin–orbit terms, and none is a barrier. These values haven't been checked against measurements."], "members": [{"member": "F", "note": "The added atoms lie on the surface, and break none of its back bonds.", "r²SCAN+rVV10": -0.47, "RPBE": -0.55, "rev-vdW-DF2": -0.43, "HSE06": -0.5}, {"member": "Cl", "note": "The added atoms lie on the surface, and break none of its back bonds.", "r²SCAN+rVV10": -0.42, "RPBE": -0.26, "rev-vdW-DF2": -0.35, "HSE06": -0.38}, {"member": "Br", "note": "The added atoms lie on the surface, and break none of its back bonds.", "r²SCAN+rVV10": -0.48, "RPBE": -0.27, "rev-vdW-DF2": -0.39, "HSE06": -0.43}], "agreement": {"margin": 0.03, "all methods": {"on_each_member's_sign": {"agree": 3, "disagree": 0}, "on_each_pair's_order": {"agree": 1, "disagree": 0, "too_close_to_tell": 2}}, "RPBE against r²SCAN+rVV10": {"on_each_member's_sign": {"agree": 3, "disagree": 0}, "on_each_pair's_order": {"agree": 1, "disagree": 0, "too_close_to_tell": 2}, "mean_difference": 0.0967, "mean_absolute_difference_as_percent_of_the_mean_size": 32.8, "mean_absolute_difference_in_changes_between_members_as_percent_of_their_mean_size": 483.3}, "rev-vdW-DF2 against r²SCAN+rVV10": {"on_each_member's_sign": {"agree": 3, "disagree": 0}, "on_each_pair's_order": {"agree": 2, "disagree": 0, "too_close_to_tell": 1}, "mean_difference": 0.0667, "mean_absolute_difference_as_percent_of_the_mean_size": 14.6, "mean_absolute_difference_in_changes_between_members_as_percent_of_their_mean_size": 83.3}, "HSE06 against r²SCAN+rVV10": {"on_each_member's_sign": {"agree": 3, "disagree": 0}, "on_each_pair's_order": {"agree": 2, "disagree": 0, "too_close_to_tell": 1}, "mean_difference": 0.02, "mean_absolute_difference_as_percent_of_the_mean_size": 8.8, "mean_absolute_difference_in_changes_between_members_as_percent_of_their_mean_size": 133.3}}}, {"quantity": "the rise of the vacuum level over the slab's inside, in eV", "methods_and_checks": ["r²SCAN+rVV10, on the lowest structures that a search on learned potentials and DFT's relaxations found. A mean or a change counts from the starting surface. RPBE, rev-vdW-DF2 and HSE06 are single points on the r²SCAN+rVV10 structures and lattice, and of those only rev-vdW-DF2 has dispersion. The cell keeps the untreated lattice, so a modified layer can be strained. Energies have no zero-point, thermal or spin–orbit terms, and none is a barrier. These values haven't been checked against measurements."], "members": [{"member": "F", "r²SCAN+rVV10": 0.59, "RPBE": 0.55, "rev-vdW-DF2": 0.57, "HSE06": 0.6}, {"member": "Cl", "r²SCAN+rVV10": 0.58, "RPBE": 0.59, "rev-vdW-DF2": 0.55, "HSE06": 0.56}, {"member": "Br", "r²SCAN+rVV10": 0.74, "RPBE": 0.74, "rev-vdW-DF2": 0.69, "HSE06": 0.73}], "agreement": {"margin": 0.03, "all methods": {"on_each_member's_sign": {"agree": 3, "disagree": 0}, "on_each_pair's_order": {"agree": 2, "disagree": 1}}, "RPBE against r²SCAN+rVV10": {"on_each_member's_sign": {"agree": 3, "disagree": 0}, "on_each_pair's_order": {"agree": 2, "disagree": 0, "too_close_to_tell": 1}, "mean_difference": -0.01, "mean_absolute_difference_as_percent_of_the_mean_size": 2.6, "mean_absolute_difference_in_changes_between_members_as_percent_of_their_mean_size": 31.2}, "rev-vdW-DF2 against r²SCAN+rVV10": {"on_each_member's_sign": {"agree": 3, "disagree": 0}, "on_each_pair's_order": {"agree": 2, "disagree": 0, "too_close_to_tell": 1}, "mean_difference": -0.0333, "mean_absolute_difference_as_percent_of_the_mean_size": 5.2, "mean_absolute_difference_in_changes_between_members_as_percent_of_their_mean_size": 18.8}, "HSE06 against r²SCAN+rVV10": {"on_each_member's_sign": {"agree": 3, "disagree": 0}, "on_each_pair's_order": {"agree": 2, "disagree": 0, "too_close_to_tell": 1}, "mean_difference": -0.00667, "mean_absolute_difference_as_percent_of_the_mean_size": 2.1, "mean_absolute_difference_in_changes_between_members_as_percent_of_their_mean_size": 18.7}}}]}